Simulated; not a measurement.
{"material": "Pmc2₁ AlInN₂(100) [wurtzite (11-20)] on P-43m Cu₃TaTe₄(110)", "family": "junctions of semiconductors and insulators", "design": {"substrate": "Cu3TaTe4", "film": "AlInN2", "fit": 1}, "method": "One abrupt interface between two stoichiometric slabs in vacuum, at 0 K, with the film strained to the substrate. Indices are on the axes of each space group's standard setting. Each crystal was relaxed beforehand in r²SCAN+rVV10 in VASP. The learned potential PET-MAD ranked its faces and endings, and with D3 chose the arrangement, and but for magnetic metals and some other magnets set the film's thinning and inner displacements and each slab's far face, which DFT holds as they are. r²SCAN+rVV10 in our DFT code (PAW, 480 eV, dipole correction) relaxed up to 6 Å on each side of the interface, and the same atoms of each slab alone, for up to three pairs of endings. The values are those of the pair with the highest work of separation less the cost of its two cuts, which is the potential's less what the bare slabs gain in DFT. Band edges are those of the unstrained bulk crystals in HSE06, plus any spin–orbit shift from r²SCAN in VASP, lined up by the atoms' potentials in each slab's middle, and followed to the interface along any field there.", "check_against_measurements": {"summary": "The valence offsets were compared with published measurements on 103 pairs, whatever face was measured, and the conduction offsets on 40, many of them derived from measured gaps. They were 0.91 and 0.93 eV off (root mean square). Half of the valence offsets were within 0.38 eV, but 19 missed by over 1 eV, and the worst by 3.9 eV. Sorted afterwards, those with a face that is said to be made neutral by a partly filled plane, or with a warning of a field, did no better than predicting no change, and those with a gap of over 6 eV were about 1.2 eV off. The work and the dipole are unchecked. About a fifth of the library was added after this comparison: most of its magnets, ordered alloys and semimetals, every crystal of over 24 atoms, and those with Pr, Nd or a noble gas.", "properties": {"valence offset": {"bar": "missed, with a mean error in a change of 0.92 eV, against a bar of 0.35 and 1.76 for predicting no change", "least_change_taken_as_resolved": "0.95 eV"}, "conduction offset": {"bar": "missed, with a mean error in a change of 0.70 eV, against a bar of 0.35 and 1.42 for predicting no change", "least_change_taken_as_resolved": "0.95 eV"}}}, "warnings": ["Under this face, AlInN₂'s ordered cell has planes with unlike shares of In and Al, where a random alloy's are alike. So its bare levels and the values belong to this ordering and ending, and needn't be the alloy's.", "AlInN₂ is a small ordered cell, which stands for a crystal whose mixed atoms are usually disordered. Its gap and band edges may differ from a random one's by a few tenths of an eV.", "Nothing tests how far the two crystals would react in time, or whether this interface could be grown. Other faces, endings or oxygen contents can give very different values."], "caution": "Some of these results are doubtful; see the notes after them.", "substrate": {"formula": "Cu3TaTe4", "space_group": "P-43m", "lattice_lengths_A": [5.907, 5.907, 5.907], "face": "(110)", "cells_in_the_ending": 1, "outer_planes_before_relaxing": "CuTe, CuTaTe₂ at 2.2 Å (the cut goes through a plane of Cu₂Te₂, and leaves it partly filled, with CuTe)", "on_the_relaxed_bare_face": "each element's outermost atom lies at a depth of 0.0 Å for Te, 0.5 Å for Cu and 2.2 Å for Ta", "hse06_gap_eV": 1.63, "r2scan_rvv10_gap_without_spin_orbit_coupling_eV": 1.26, "spin_orbit_coupling_included": true, "bare_ionisation_energy_eV": 5.27, "bare_electron_affinity_eV": 3.64}, "film": {"formula": "AlInN2", "space_group": "Pmc2_1", "lattice_lengths_A": [3.288, 5.762, 5.368], "face": "(100)", "cells_in_the_ending": 1, "outer_planes_before_relaxing": "In₂N₂, Al₂N₂ at 1.6 Å", "on_the_relaxed_bare_face": "each element's outermost atom lies at a depth of 0.0 Å for N, 0.0 Å for In and 1.5 Å for Al", "note": "The lattice lengths are the unstrained crystal's, and the bare levels the strained film's.", "hse06_gap_eV": 2.51, "r2scan_rvv10_gap_without_spin_orbit_coupling_eV": 1.75, "spin_orbit_coupling_included": true, "bare_ionisation_energy_eV": 5.97, "bare_electron_affinity_eV": 3.45}, "fit": "3 cells of AlInN₂(100) on 2 of Cu₃TaTe₄(110), with [010] along [001], in 98.7 Å² and 240 atoms; the film is strained by +3.8% and +2.5% in the plane and −1.7% along its normal", "values": {"valence_offset_eV": -1.11, "conduction_offset_eV": -0.23, "work_of_separation_J_per_m2": 0.83, "shortest_distance_across_A": 1.9, "interface_dipole_eV": -0.41, "alignment": "staggered (type II), with the lower conduction edge in AlInN₂ and the higher valence edge in Cu₃TaTe₄"}, "standard_errors": {}, "definitions": {"valence_offset_eV": "The film's valence edge less the substrate's.", "conduction_offset_eV": "The film's conduction edge less the substrate's.", "work_of_separation_J_per_m2": "The energy to part the interface into two relaxed slabs, with the film still strained.", "shortest_distance_across_A": "The shortest distance between an atom of the substrate and one of the film.", "interface_dipole_eV": "How far joining raises the film's levels against the substrate's, from where a common vacuum level puts them."}, "search": ["the learned potential PET-MAD, with D3's dispersion, relaxed 64 placings of 2 pairs of endings, and has a work of separation of 0.82 J/m² for this one", "Cu₃TaTe₄ ends, before relaxing and in one cell of its face, in CuTe, CuTaTe₂ at 2.2 Å (the cut goes through a plane of Cu₂Te₂, and leaves it partly filled, with CuTe)", "AlInN₂ ends, before relaxing and in one cell of its face, in In₂N₂, Al₂N₂ at 1.6 Å", "AlInN₂'s indices are on its ordered cell's axes, and its (100) is the (11-20) face of its parent wurtzite"], "other_endings": ["in the same DFT with AlInN₂ ending in Al₂N₂, In₂N₂ at 1.6 Å, which ranks 0.11 J/m² behind: valence offset −1.71 eV, conduction offset −0.83 eV, dipole −0.19 eV and work of separation 0.73 J/m², with a bare ionisation energy of 6.79 eV for AlInN₂ and N–Cu nearest across (its joined cell's furthest atom, of Cu, moved 2.41 Å; less sure, for a rearranged joined cell and a rearranged bare slab)"], "bonding": "shortest distance across 1.90 Å (N–Cu, the film's atom first); contacts within 1.17 times their covalent radii and 0.7 Å of both atoms' shortest: N–Cu 2.0 per nm² at 1.90–1.91 Å, In–Te 4.1 per nm² at 3.00–3.23 Å", "structure": {"cell_A": [[5.907, 0.0, 0.0], [0.0, 16.708, 0.0], [0.0, 0.0, 60.48]], "symbols": "Te Cu Cu Ta Te Te Te Cu Cu Te Cu Ta Te Te Te Cu Cu Te Cu Ta Te Te Te Cu Cu Te Cu Ta Te Te Te Cu Cu Te Cu Ta Te Te Te Cu Cu Te Cu Ta Te Te Cu Te Te Cu Cu Ta Te Te Te Cu Cu Te Cu Ta Te Te Te Cu Cu Te Cu Ta Te Te Te Cu Cu Te Cu Ta Te Te Te Cu Cu Te Cu Ta Te Te Te Cu Cu Te Cu Ta Te Te Cu Te Al Al N N In In N N Al Al N N In In N N Al Al N N In In N N Al Al N N In In N N Al Al N N In In N N Al Al N N In In N N Al Al N N In In N N Al Al N N In In N N Al Al N N In In N N Al Al N N In In N N Al Al N N In In N N Al Al N N In In N N Al Al N N In In N N Al Al N N In In N N Al Al N N In In N N Al Al N N In In N N Al Al N N In In N N Al Al N N In In N N", "substrate_atoms": 96, "positions_from_the_learned_potential_A": [[4.51, 0.06, 7.86], [3.14, 2.04, 8.39], [0.01, 16.7, 10.05], [2.96, 16.69, 10.05], [1.38, 2.21, 10.14], [1.46, 6.2, 9.99], [4.48, 4.18, 12.08], [2.92, 6.25, 12.13], [2.98, 2.08, 12.17], [4.49, 16.69, 12.22], [0.0, 4.18, 14.24], [2.95, 4.18, 14.24], [1.42, 6.34, 14.24], [1.42, 2.01, 14.24], [4.48, 0.0, 16.25], [2.95, 2.09, 16.33], [2.95, 6.27, 16.33], [4.48, 4.18, 16.4], [0.0, 0.0, 18.42], [2.95, 0.0, 18.42], [1.42, 2.16, 18.42], [1.42, 6.19, 18.42], [4.48, 4.18, 20.43], [2.95, 6.27, 20.5], [2.95, 2.09, 20.5], [4.48, 0.0, 20.58], [0.0, 4.18, 22.59], [2.95, 4.18, 22.59], [1.42, 6.34, 22.59], [1.42, 2.01, 22.59], [4.48, 0.0, 24.61], [2.95, 2.09, 24.68], [2.95, 6.27, 24.68], [4.48, 4.18, 24.76], [0.0, 0.0, 26.77], [2.95, 0.0, 26.77], [1.42, 2.16, 26.77], [1.42, 6.19, 26.77], [4.49, 4.22, 28.68], [2.93, 6.29, 28.89], [2.99, 2.09, 28.82], [4.5, 0.0, 28.93], [0.1, 4.11, 30.76], [3.0, 4.14, 30.86], [1.5, 6.32, 31.11], [1.53, 1.98, 30.95], [2.85, 5.64, 33.17], [4.61, 3.81, 32.95], [4.51, 8.41, 7.86], [3.14, 10.39, 8.39], [0.01, 8.35, 10.05], [2.96, 8.34, 10.05], [1.38, 10.57, 10.14], [1.46, 14.55, 9.99], [4.48, 12.53, 12.08], [2.92, 14.61, 12.13], [2.98, 10.43, 12.17], [4.49, 8.33, 12.22], [0.0, 12.53, 14.24], [2.95, 12.53, 14.24], [1.42, 14.69, 14.24], [1.42, 10.37, 14.24], [4.48, 8.35, 16.25], [2.95, 10.44, 16.33], [2.95, 14.62, 16.33], [4.48, 12.53, 16.4], [0.0, 8.35, 18.42], [2.95, 8.35, 18.42], [1.42, 10.52, 18.42], [1.42, 14.54, 18.42], [4.48, 12.53, 20.43], [2.95, 14.62, 20.5], [2.95, 10.44, 20.5], [4.48, 8.35, 20.58], [0.0, 12.53, 22.59], [2.95, 12.53, 22.59], [1.42, 14.69, 22.59], [1.42, 10.37, 22.59], [4.48, 8.35, 24.61], [2.95, 10.44, 24.68], [2.95, 14.62, 24.68], [4.48, 12.53, 24.76], [0.0, 8.35, 26.77], [2.95, 8.35, 26.77], [1.42, 10.52, 26.77], [1.42, 14.54, 26.77], [4.52, 12.54, 28.76], [3.0, 14.62, 28.81], [2.94, 10.46, 28.86], [4.48, 8.37, 28.94], [0.04, 12.65, 30.94], [2.97, 12.52, 30.89], [1.58, 14.79, 31.04], [1.42, 10.42, 30.95], [0.44, 13.89, 33.15], [4.47, 12.12, 33.03], [3.95, 16.37, 52.33], [5.37, 2.44, 52.34], [3.91, 14.6, 52.62], [5.4, 0.68, 52.62], [2.7, 2.54, 51.13], [0.71, 16.46, 51.13], [2.8, 0.31, 51.0], [0.61, 14.23, 51.0], [3.73, 16.43, 49.38], [5.58, 2.5, 49.39], [3.86, 14.49, 49.43], [5.46, 0.56, 49.43], [2.73, 2.52, 47.81], [0.69, 16.41, 47.81], [2.81, 0.29, 47.81], [0.6, 14.18, 47.81], [3.72, 16.44, 46.19], [5.6, 2.49, 46.19], [3.89, 14.51, 46.19], [5.45, 0.56, 46.19], [2.73, 2.52, 44.57], [0.69, 16.41, 44.58], [2.81, 0.29, 44.58], [0.6, 14.18, 44.57], [3.72, 16.44, 42.96], [5.6, 2.49, 42.96], [3.89, 14.51, 42.96], [5.45, 0.56, 42.96], [2.73, 2.52, 41.34], [0.69, 16.41, 41.34], [2.81, 0.29, 41.34], [0.6, 14.18, 41.34], [3.72, 16.44, 39.73], [5.6, 2.49, 39.73], [3.89, 14.51, 39.73], [5.45, 0.56, 39.73], [2.75, 2.53, 38.08], [0.7, 16.44, 38.13], [2.83, 0.28, 38.12], [0.6, 14.2, 38.11], [3.74, 16.46, 36.47], [5.67, 2.53, 36.52], [3.9, 14.53, 36.45], [5.45, 0.59, 36.46], [2.78, 2.43, 34.88], [0.85, 16.46, 35.01], [2.82, 0.35, 34.97], [0.67, 14.33, 34.99], [3.95, 10.8, 52.33], [5.37, 13.58, 52.34], [3.91, 9.03, 52.62], [5.4, 11.81, 52.62], [2.7, 13.68, 51.13], [0.71, 10.89, 51.13], [2.8, 11.45, 51.0], [0.61, 8.67, 51.0], [3.73, 10.86, 49.38], [5.58, 13.64, 49.39], [3.86, 8.92, 49.43], [5.46, 11.7, 49.43], [2.73, 13.66, 47.81], [0.69, 10.84, 47.81], [2.81, 11.43, 47.81], [0.6, 8.61, 47.81], [3.72, 10.87, 46.19], [5.6, 13.63, 46.19], [3.89, 8.94, 46.19], [5.45, 11.7, 46.19], [2.73, 13.66, 44.57], [0.69, 10.84, 44.58], [2.81, 11.43, 44.58], [0.6, 8.61, 44.57], [3.72, 10.87, 42.96], [5.6, 13.63, 42.96], [3.89, 8.94, 42.96], [5.45, 11.7, 42.96], [2.73, 13.66, 41.34], [0.69, 10.84, 41.34], [2.81, 11.43, 41.34], [0.6, 8.61, 41.34], [3.72, 10.87, 39.73], [5.6, 13.63, 39.73], [3.89, 8.94, 39.73], [5.45, 11.7, 39.73], [2.73, 13.65, 38.12], [0.67, 10.87, 38.09], [2.79, 11.43, 38.17], [0.58, 8.63, 38.12], [3.66, 10.89, 36.54], [5.6, 13.66, 36.5], [3.86, 8.96, 36.46], [5.38, 11.75, 36.46], [2.69, 13.58, 34.97], [0.65, 10.78, 34.92], [2.6, 11.49, 35.14], [0.58, 8.71, 34.96], [3.95, 5.23, 52.33], [5.37, 8.01, 52.34], [3.91, 3.46, 52.62], [5.4, 6.24, 52.62], [2.7, 8.11, 51.13], [0.71, 5.32, 51.13], [2.8, 5.88, 51.0], [0.61, 3.1, 51.0], [3.73, 5.29, 49.38], [5.58, 8.07, 49.39], [3.86, 3.35, 49.43], [5.46, 6.13, 49.43], [2.73, 8.09, 47.81], [0.69, 5.27, 47.81], [2.81, 5.86, 47.81], [0.6, 3.04, 47.81], [3.72, 5.3, 46.19], [5.6, 8.06, 46.19], [3.89, 3.37, 46.19], [5.45, 6.13, 46.19], [2.73, 8.09, 44.57], [0.69, 5.27, 44.58], [2.81, 5.86, 44.58], [0.6, 3.04, 44.57], [3.72, 5.3, 42.96], [5.6, 8.06, 42.96], [3.89, 3.37, 42.96], [5.45, 6.13, 42.96], [2.73, 8.09, 41.34], [0.69, 5.27, 41.34], [2.81, 5.86, 41.34], [0.6, 3.04, 41.34], [3.72, 5.3, 39.73], [5.6, 8.06, 39.73], [3.89, 3.37, 39.73], [5.45, 6.13, 39.73], [2.71, 8.09, 38.14], [0.68, 5.28, 38.11], [2.81, 5.86, 38.12], [0.62, 3.06, 38.17], [3.72, 5.31, 36.51], [5.58, 8.1, 36.47], [3.95, 3.39, 36.46], [5.42, 6.17, 36.45], [2.54, 8.1, 35.03], [0.7, 5.17, 34.97], [2.71, 6.0, 35.04], [0.82, 3.1, 35.12]], "relaxed_positions_A": [[4.51, 0.06, 7.86], [3.14, 2.04, 8.39], [0.01, 16.7, 10.05], [2.96, 16.69, 10.05], [1.38, 2.21, 10.14], [1.46, 6.2, 9.99], [4.48, 4.18, 12.08], [2.92, 6.25, 12.13], [2.98, 2.08, 12.17], [4.49, 16.69, 12.22], [0.0, 4.18, 14.24], [2.95, 4.18, 14.24], [1.42, 6.34, 14.24], [1.42, 2.01, 14.24], [4.48, 0.0, 16.25], [2.95, 2.09, 16.33], [2.95, 6.27, 16.33], [4.48, 4.18, 16.4], [0.0, 0.0, 18.42], [2.95, 0.0, 18.42], [1.42, 2.16, 18.42], [1.42, 6.19, 18.42], [4.48, 4.18, 20.43], [2.95, 6.27, 20.5], [2.95, 2.09, 20.5], [4.48, 0.0, 20.58], [0.0, 4.18, 22.59], [2.95, 4.18, 22.59], [1.42, 6.34, 22.59], [1.42, 2.01, 22.59], [4.48, 0.0, 24.61], [2.95, 2.09, 24.68], [2.95, 6.27, 24.68], [4.48, 4.18, 24.76], [0.0, 0.0, 26.77], [2.95, 0.0, 26.77], [1.42, 2.16, 26.77], [1.42, 6.19, 26.77], [4.49, 4.21, 28.68], [2.93, 6.29, 28.9], [2.99, 2.08, 28.81], [4.51, 0.0, 28.93], [0.09, 4.12, 30.76], [2.97, 4.13, 30.84], [1.49, 6.32, 31.12], [1.49, 1.98, 30.9], [2.87, 5.65, 33.2], [4.58, 3.79, 32.92], [4.51, 8.41, 7.86], [3.14, 10.39, 8.39], [0.01, 8.35, 10.05], [2.96, 8.34, 10.05], [1.38, 10.57, 10.14], [1.46, 14.55, 9.99], [4.48, 12.53, 12.08], [2.92, 14.61, 12.13], [2.98, 10.43, 12.17], [4.49, 8.33, 12.22], [0.0, 12.53, 14.24], [2.95, 12.53, 14.24], [1.42, 14.69, 14.24], [1.42, 10.37, 14.24], [4.48, 8.35, 16.25], [2.95, 10.44, 16.33], [2.95, 14.62, 16.33], [4.48, 12.53, 16.4], [0.0, 8.35, 18.42], [2.95, 8.35, 18.42], [1.42, 10.52, 18.42], [1.42, 14.54, 18.42], [4.48, 12.53, 20.43], [2.95, 14.62, 20.5], [2.95, 10.44, 20.5], [4.48, 8.35, 20.58], [0.0, 12.53, 22.59], [2.95, 12.53, 22.59], [1.42, 14.69, 22.59], [1.42, 10.37, 22.59], [4.48, 8.35, 24.61], [2.95, 10.44, 24.68], [2.95, 14.62, 24.68], [4.48, 12.53, 24.76], [0.0, 8.35, 26.77], [2.95, 8.35, 26.77], [1.42, 10.52, 26.77], [1.42, 14.54, 26.77], [4.54, 12.56, 28.73], [3.0, 14.62, 28.81], [2.97, 10.48, 28.84], [4.48, 8.37, 28.94], [0.07, 12.65, 30.92], [3.0, 12.51, 30.87], [1.6, 14.77, 31.04], [1.44, 10.42, 30.92], [0.43, 13.91, 33.19], [4.49, 12.12, 33.0], [3.93, 16.36, 52.36], [5.35, 2.44, 52.36], [3.89, 14.59, 52.64], [5.39, 0.67, 52.65], [2.68, 2.53, 51.15], [0.69, 16.45, 51.15], [2.78, 0.3, 51.03], [0.59, 14.23, 51.03], [3.71, 16.42, 49.41], [5.57, 2.49, 49.41], [3.84, 14.48, 49.46], [5.44, 0.55, 49.46], [2.71, 2.51, 47.83], [0.67, 16.4, 47.83], [2.79, 0.28, 47.83], [0.58, 14.17, 47.83], [3.7, 16.43, 46.22], [5.58, 2.48, 46.22], [3.87, 14.5, 46.22], [5.43, 0.55, 46.22], [2.71, 2.51, 44.6], [0.67, 16.4, 44.6], [2.79, 0.28, 44.6], [0.58, 14.17, 44.6], [3.7, 16.43, 42.99], [5.58, 2.48, 42.99], [3.87, 14.5, 42.99], [5.43, 0.55, 42.99], [2.71, 2.51, 41.37], [0.67, 16.4, 41.37], [2.79, 0.28, 41.37], [0.58, 14.17, 41.37], [3.7, 16.43, 39.75], [5.58, 2.48, 39.75], [3.87, 14.5, 39.75], [5.43, 0.55, 39.75], [2.74, 2.52, 38.1], [0.69, 16.43, 38.14], [2.82, 0.28, 38.14], [0.59, 14.19, 38.14], [3.72, 16.45, 36.49], [5.66, 2.53, 36.54], [3.88, 14.52, 36.47], [5.44, 0.59, 36.48], [2.78, 2.43, 34.9], [0.83, 16.46, 35.01], [2.81, 0.34, 34.98], [0.68, 14.33, 35.03], [3.93, 10.79, 52.36], [5.35, 13.57, 52.36], [3.89, 9.02, 52.64], [5.39, 11.81, 52.65], [2.68, 13.67, 51.15], [0.69, 10.88, 51.15], [2.78, 11.44, 51.03], [0.59, 8.66, 51.03], [3.71, 10.85, 49.41], [5.57, 13.63, 49.41], [3.84, 8.91, 49.46], [5.44, 11.69, 49.46], [2.71, 13.65, 47.83], [0.67, 10.83, 47.83], [2.79, 11.42, 47.83], [0.58, 8.6, 47.83], [3.7, 10.86, 46.22], [5.58, 13.62, 46.22], [3.87, 8.93, 46.22], [5.43, 11.69, 46.22], [2.71, 13.65, 44.6], [0.67, 10.83, 44.6], [2.79, 11.42, 44.6], [0.58, 8.6, 44.6], [3.7, 10.86, 42.99], [5.58, 13.62, 42.99], [3.87, 8.93, 42.99], [5.43, 11.69, 42.99], [2.71, 13.65, 41.37], [0.67, 10.83, 41.37], [2.79, 11.42, 41.37], [0.58, 8.6, 41.37], [3.7, 10.86, 39.75], [5.58, 13.62, 39.75], [3.87, 8.93, 39.75], [5.43, 11.69, 39.75], [2.72, 13.64, 38.13], [0.65, 10.87, 38.1], [2.77, 11.42, 38.21], [0.57, 8.62, 38.15], [3.63, 10.88, 36.57], [5.58, 13.66, 36.52], [3.85, 8.95, 36.49], [5.34, 11.75, 36.49], [2.69, 13.55, 34.97], [0.6, 10.78, 34.94], [2.54, 11.47, 35.19], [0.55, 8.69, 34.97], [3.93, 5.22, 52.36], [5.35, 8.01, 52.36], [3.89, 3.45, 52.64], [5.39, 6.24, 52.65], [2.68, 8.1, 51.15], [0.69, 5.31, 51.15], [2.78, 5.87, 51.03], [0.59, 3.09, 51.03], [3.71, 5.28, 49.41], [5.57, 8.06, 49.41], [3.84, 3.34, 49.46], [5.44, 6.12, 49.46], [2.71, 8.08, 47.83], [0.67, 5.26, 47.83], [2.79, 5.85, 47.83], [0.58, 3.03, 47.83], [3.7, 5.29, 46.22], [5.58, 8.05, 46.22], [3.87, 3.36, 46.22], [5.43, 6.12, 46.22], [2.71, 8.08, 44.6], [0.67, 5.26, 44.6], [2.79, 5.85, 44.6], [0.58, 3.03, 44.6], [3.7, 5.29, 42.99], [5.58, 8.05, 42.99], [3.87, 3.36, 42.99], [5.43, 6.12, 42.99], [2.71, 8.08, 41.37], [0.67, 5.26, 41.37], [2.79, 5.85, 41.37], [0.58, 3.03, 41.37], [3.7, 5.29, 39.75], [5.58, 8.05, 39.75], [3.87, 3.36, 39.75], [5.43, 6.12, 39.75], [2.7, 8.07, 38.15], [0.66, 5.27, 38.13], [2.79, 5.84, 38.15], [0.61, 3.05, 38.2], [3.71, 5.31, 36.52], [5.56, 8.09, 36.5], [3.94, 3.4, 36.48], [5.41, 6.16, 36.47], [2.54, 8.13, 35.03], [0.7, 5.19, 35.0], [2.69, 6.02, 35.06], [0.82, 3.12, 35.15]], "largest_force_eV_per_A": 0.034}, "notes_on_the_results": {"warnings": ["Cu₃TaTe₄'s bare levels, and so the dipole, are those of its partly filled plane, and may be far from a real surface's. So may the line-up, where the crystals hardly bond.", "The joined cell has rearranged, moving an atom of Cu in Cu₃TaTe₄ by 2.6 Å, and another search could end elsewhere.", "Alone, the slab of Cu₃TaTe₄ has rearranged, moving an atom of Cu by 3.2 Å. Its bare levels are that slab's, and the work is measured against it."]}, "run_times": ["structure search with the learned potential PET-MAD and D3 (240 atoms): 748 s on 16 vCPUs (AMD EPYC).", "r²SCAN+rVV10 potentials and edges of a bulk crystal in our DFT code, 2 runs (8 atoms): 5 to 8 s each on 16 vCPUs (AMD EPYC).", "HSE06 band edges of a bulk crystal in our DFT code, 2 runs (8 atoms): 9 to 18 s each on 16 vCPUs (AMD EPYC).", "r²SCAN+rVV10 relaxation of a slab in our DFT code, 5 runs (96 to 240 atoms): 258 to 2,337 s each on 16 vCPUs (AMD EPYC, Intel Xeon).", "r²SCAN+rVV10 single point of a slab in our DFT code, 5 runs (96 to 240 atoms): 87 to 1,370 s each on 16 vCPUs (Intel Xeon)."]}